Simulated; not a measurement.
{"material": "amorphous Ge₂₆As₂₂Te₃₃.₈Se₁₈.₂", "family": "chalcogenide glasses", "design": {"Ge": 26, "As": 22, "Sb": 0, "Si": 0, "Ga": 0, "chalcogens": {"Te": 65, "Se": 35}}, "nominal_atomic_percent": {"Ge": 26, "As": 22, "Te": 33.8, "Se": 18.2}, "method": "One small cell of this glass, which a learned potential quenched from the melt. r²SCAN-D3 in the DFT code relaxed the atoms without spin, in a cell whose volume the potential had set, and HSE06 was run on the result. A gap lies between a cell's highest filled and lowest empty levels at Γ. The gap without tail states leaves about four orbitals per hundred atoms out of each band. The formation energy is from the elements' crystals, with no correction. The quench is many orders of magnitude faster than any real melt's, and the glass has no hydrogen or pores, so a deposited film may be denser or lighter. This composition may crystallise or unmix when it is really melted. In tests r²SCAN-D3 lowered the potential's resting cells by 20 to 75 meV/atom, so the potential's structures are approximate.", "check_against_measurements": "None of these values has been checked against measurements.", "atoms_in_the_cell": {"As": 18, "Ge": 21, "Se": 15, "Te": 28}, "shows_crystalline_order": false, "formation_energy_ev_per_atom": 0.019, "r2scan_gap_ev": 0.623, "r2scan_gap_without_tail_states_ev": 1.135, "hse06_gap_ev": 0.941, "hse06_gap_without_tail_states_ev": 1.489, "relaxation": {"converged": true, "steps": 26, "energy_change_ev": -2.433, "largest_force_left_ev_per_angstrom": 0.032}, "structure_from_the_learned_potential": {"cubic_cell_side_angstrom": 13.732, "positions_angstrom": {"As": [[9.887, 10.491, 0.416], [13.627, 3.723, 5.63], [11.874, 2.589, 6.956], [13.431, 7.114, 3.7], [2.947, 12.919, 0.934], [0.538, 1.501, 4.692], [12.074, 4.095, 11.232], [12.483, 0.351, 6.028], [10.309, 11.723, 7.43], [11.366, 12.11, 1.565], [5.242, 12.652, 9.524], [1.936, 13.083, 7.131], [13.409, 10.816, 9.921], [10.772, 5.196, 8.415], [2.867, 10.91, 7.801], [5.169, 12.193, 0.106], [13.314, 5.609, 12.862], [13.609, 9.018, 2.061]], "Ge": [[3.007, 6.178, 3.763], [6.102, 2.017, 1.571], [9.697, 6.254, 13.307], [10.906, 1.569, 2.478], [11.49, 8.658, 0.862], [6.334, 3.616, 3.611], [11.784, 13.352, 11.808], [6.318, 5.577, 12.852], [6.077, 0.807, 10.957], [5.731, 3.428, 6.91], [6.287, 12.152, 2.358], [10.053, 3.474, 5.461], [0.871, 5.354, 9.578], [5.238, 6.825, 2.646], [7.893, 11.107, 7.38], [9.209, 2.292, 11.549], [5.258, 11.64, 4.628], [6.3, 8.625, 1.225], [6.902, 5.269, 9.367], [2.041, 3.433, 6.991], [9.488, 12.33, 10.953]], "Se": [[0.122, 3.131, 9.962], [10.708, 3.866, 3.227], [7.247, 5.817, 3.468], [7.52, 7.711, 13.021], [5.108, 5.769, 10.82], [7.66, 2.619, 5.433], [6.188, 5.801, 7.194], [1.606, 6.139, 11.701], [7.936, 0.254, 12.408], [1.07, 5.586, 2.434], [2.775, 5.333, 8.212], [9.96, 5.754, 6.219], [7.666, 0.335, 2.481], [6.526, 12.789, 6.308], [10.34, 6.882, 1.87]], "Te": [[3.175, 11.27, 10.389], [10.828, 10.115, 9.506], [7.264, 2.635, 9.341], [2.24, 0.587, 12.538], [4.277, 9.762, 0.073], [10.3, 0.069, 4.659], [12.806, 6.87, 8.458], [8.183, 3.832, 13.593], [9.049, 6.6, 9.939], [12.433, 10.762, 3.587], [0.321, 10.261, 7.434], [4.396, 5.127, 0.788], [7.842, 8.845, 6.124], [4.374, 2.267, 12.306], [13.172, 11.827, 13.432], [2.708, 12.358, 4.658], [3.376, 1.345, 8.114], [3.76, 3.786, 4.798], [12.008, 7.828, 12.138], [1.72, 7.891, 5.226], [8.15, 10.176, 2.426], [11.729, 2.041, 12.977], [3.726, 1.058, 2.558], [7.093, 10.799, 9.937], [5.256, 9.056, 5.239], [13.385, 13.44, 9.727], [13.591, 1.455, 2.207], [9.639, 0.137, 8.763]]}}, "structure_relaxed_by_dft": {"cubic_cell_side_angstrom": 13.732, "positions_angstrom": {"As": [[9.839, 10.451, 0.583], [13.437, 3.528, 5.579], [11.749, 2.401, 7.144], [13.669, 7.39, 3.59], [3.048, 12.77, 0.166], [0.334, 1.237, 4.867], [12.115, 4.452, 11.44], [12.174, 0.178, 6.109], [9.902, 11.695, 7.418], [11.285, 12.208, 1.608], [4.98, 11.967, 10.746], [1.79, 12.919, 7.273], [13.297, 10.838, 9.927], [10.629, 5.157, 8.596], [2.945, 10.783, 7.91], [5.303, 11.86, 13.347], [13.487, 6.076, 12.83], [0.0, 9.304, 2.0]], "Ge": [[3.193, 6.235, 3.786], [6.029, 2.057, 1.211], [9.968, 6.202, 13.292], [10.862, 1.484, 2.353], [11.583, 8.703, 0.907], [6.37, 3.385, 3.55], [11.755, 13.615, 11.844], [6.465, 5.684, 12.812], [6.303, 0.984, 10.419], [5.777, 3.155, 7.008], [5.903, 12.5, 2.399], [10.014, 3.36, 5.574], [0.858, 5.428, 9.486], [5.394, 6.642, 2.569], [7.585, 10.917, 7.853], [9.435, 2.572, 11.651], [5.368, 11.909, 4.989], [6.448, 8.569, 1.39], [6.961, 5.51, 9.163], [1.916, 3.439, 6.8], [9.449, 12.608, 10.983]], "Se": [[0.086, 3.315, 10.169], [10.758, 3.75, 3.399], [7.311, 5.594, 3.467], [7.73, 7.732, 13.173], [5.302, 5.974, 10.776], [7.651, 2.369, 5.409], [6.022, 5.638, 7.021], [1.682, 6.396, 11.501], [8.053, 0.556, 12.243], [1.315, 5.83, 2.346], [2.717, 5.318, 8.069], [9.904, 5.604, 6.332], [7.641, 0.406, 2.115], [5.867, 12.477, 7.316], [10.719, 6.706, 1.836]], "Te": [[2.978, 10.287, 10.513], [10.797, 10.081, 9.31], [7.647, 3.015, 9.091], [2.596, 0.55, 11.809], [4.309, 9.533, 0.266], [10.185, 13.636, 4.449], [12.686, 6.81, 8.395], [8.273, 3.966, 13.702], [9.039, 6.889, 9.828], [12.421, 10.917, 3.599], [0.475, 9.973, 7.586], [4.357, 5.395, 0.519], [7.598, 8.746, 6.441], [4.583, 2.437, 11.894], [13.014, 11.852, 13.348], [2.747, 12.382, 4.895], [2.91, 1.471, 8.213], [3.598, 3.709, 4.624], [12.085, 8.199, 12.1], [2.097, 8.262, 4.953], [8.218, 10.022, 2.631], [11.733, 2.566, 13.288], [3.708, 0.733, 2.065], [7.219, 10.513, 10.454], [5.277, 9.206, 5.048], [13.367, 13.43, 9.696], [13.554, 1.135, 2.367], [9.49, 0.217, 8.652]]}}, "run_times": ["a learned potential's quench at 0.5 K/ps in LAMMPS, 4 melts to a run, 4 runs (400 to 401 atoms): 5,199 to 5,375 s each on 4 vCPUs (AMD EPYC).", "a learned potential's quench of 6 small cells in LAMMPS (81 atoms): 192 s on 4 vCPUs (AMD EPYC).", "r²SCAN-D3 relaxation, 6 runs (80 to 83 atoms): 167 to 511 s each on 16 vCPUs (Intel Xeon).", "r²SCAN-D3 single point, 6 runs (80 to 83 atoms): 11 to 28 s each on 16 vCPUs (AMD EPYC, Intel Xeon).", "HSE06 single point, 6 runs (80 to 83 atoms): 35 to 108 s each on 16 vCPUs (AMD EPYC, Intel Xeon)."]}